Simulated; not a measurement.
{"property": "how strain changes a point defect's energies", "host": "wurtzite ZnO", "formula": "ZnO", "defect": "K on a site of Zn", "symbol": "K_Zn", "method": "Plane-wave PAW DFT, in a supercell of 300 sites with one k-point at Γ, Gaussian smearing of 0.01 eV and no symmetry, at 0 K and without vibrations, dispersion or spin–orbit coupling. Each charge starts from its own lowest site, structure and spin, which a search of many sites, rebonded shapes and random moves had found in r²SCAN and HSE06, without strain. HSE06 relaxed the atoms to 0.005 eV/Å without strain, and to 0.01 at each strain of the series. DD-r²SCAN, r²SCAN and HSEsol each moved the atoms again, without strain. Each method has its own lattice and elastic constants, and its cutoff's middle is 510 eV in HSE06, 570 eV in DD-r²SCAN, 570 eV in r²SCAN and 570 eV in HSEsol. DD-r²SCAN is a dielectric-dependent global hybrid on r²SCAN, whose 23.1% of exact exchange is the inverse of r²SCAN's optical permittivity. Each relaxed cell was searched for lower electronic states, with an open shell's net spin held. A strained one starts from the unstrained structure and magnetic order, so another form may come lower under strain. Dipoles come from the stress less the perfect supercell's, averaged over the defect's own symmetry. Charged formation energies have Kumagai and Oba's correction, with r²SCAN's static permittivity and its slope in the strain. Their dipoles take the band edge's own slope, in place of the program's estimated offset.", "known_error": "Against measurements, and as a share of their mean size, HSE06 missed the volumes of 12 dopants in Si, Ge, GaAs and diamond by 20% on average, the pressure shifts of 16 levels in Si, Ge, GaAs and InP by 19%, and the traceless dipoles of 6 defects in Si and diamond by 26%, with every clear sign right. Most of those levels' shifts are largely the band's own. No other host was checked, and so no oxide or nitride.", "definitions": "Strain and stress are positive in tension. The conventional cell's a lies along x and its b in the plane of x and y, and tensors are listed as xx, yy, zz, yz, xz and xy. The elastic dipole is minus the formation energy's slope in the strain, with the atoms' chemical potentials fixed. The relaxation volume is that energy's slope in the pressure, where 1 Å³ is 6.24 meV/GPa. It's the crystal's change of volume at a fixed number of sites. An atom's listed neighbours are only its nearest, and may leave out bonds that are over about a tenth longer. A charged defect's values depend on where its electrons go, and have the Fermi level tied to the valence band's top unless they name the conduction band. Where a strain splits either edge, dipoles and slopes take its mean, while the series takes the highest valence state and the lowest conduction one. Under biaxial strain the crystal is a film on the named plane with a free face, and under uniaxial stress a bar along the named direction with free sides, both by linear elasticity. Slopes are for the printed orientation under each equivalent plane or direction. The series takes at each sign the one that lowers the energy most, as if the defect could turn. Each charge is oriented and turned by itself, so the difference of two charges' printed slopes needn't be a level's. The values hold only for the printed form and its copies under the host's symmetry. Any form on an unlike site or along an unlike bond (basal instead of along c, or the reverse) wasn't strained, though it can lie close in energy and have slopes of the other sign.", "notes": ["r²SCAN has no value for the charge 0, since its spin was shared out differently."], "host_crystal": {"space_group": "P6_3mc", "a_b_c_Å": {"HSE06": [3.249, 3.249, 5.221], "DD-r²SCAN": [3.226, 3.226, 5.176], "r²SCAN": [3.236, 3.236, 5.211], "HSEsol": [3.215, 3.215, 5.167]}, "volume_per_atom_Å3": {"HSE06": 11.94, "DD-r²SCAN": 11.66, "r²SCAN": 11.81, "HSEsol": 11.57}, "bulk_modulus_GPa": {"HSE06": 145, "DD-r²SCAN": 158, "r²SCAN": 150, "HSEsol": 158}, "elastic_constants_in_HSE06_GPa": {"C11": 213, "C12": 121, "C13": 105, "C33": 219, "C44": 43, "C66": 46}, "band_gap_eV": {"HSE06": 2.52, "DD-r²SCAN": 3.41, "r²SCAN": 1.26, "HSEsol": 2.48}, "gap_under_pressure_meV_per_GPa": {"HSE06": 16.1, "DD-r²SCAN": 15.4, "r²SCAN": 10.3, "HSEsol": 14.6}, "dipole_to_add_per_unit_charge_for_the_conduction_band_in_HSE06_eV": [1.6, 1.6, 3.6, 0.0, 0.0, 0.0]}, "states": [{"charge": 0, "net_spin_μB": 1, "structure_in_HSE06": {"point_group_within_0.04_Å": "m", "in_words": "One K has 4 O at 2.40 to 2.44 Å and 12 Zn at 3.26 to 3.43 Å, and lies 0.15 Å from a site of Zn, which in the perfect crystal has 4 neighbours at a mean 1.98 Å. The host's other largest moves are O by 0.57 Å, O by 0.42 Å, O by 0.36 Å and O by 0.36 Å. The largest moments, in μB, are 0.80 on O.", "nearest_atoms_Å": ["K 0.00 0.00 0.00", "O -1.92 1.26 -0.71", "O 0.00 -2.27 -0.77", "O 1.92 1.26 -0.71", "O 0.00 0.14 2.44", "Zn 0.00 -1.75 2.75", "Zn 1.67 1.12 -2.61", "Zn -1.67 1.12 -2.61", "Zn 3.31 0.19 0.04", "Zn -1.78 -2.80 0.09", "Zn 1.78 -2.80 0.09", "Zn -3.31 0.19 0.04", "Zn 0.00 -1.78 -2.80", "Zn -1.65 1.11 2.71", "Zn 1.65 1.11 2.71", "Zn 1.66 3.00 0.03", "Zn -1.66 3.00 0.03"]}, "Bader_charges_and_volumes_in_HSE06": "K +0.81 e and 16.6 Å³; the perfect host's O -1.31 e and 13.4 Å³; the perfect host's Zn +1.31 e and 10.4 Å³", "elastic_dipole_eV": {"HSE06": [13.1, 14.1, 12.5, 0.8, 0.0, 0.0], "DD-r²SCAN": [13.8, 15.2, 13.1, 1.0, 0.0, 0.0], "HSEsol": [12.8, 14.1, 12.2, 1.0, 0.0, 0.0]}, "relaxation_volume_Å3": {"HSE06": 14.6, "DD-r²SCAN": 14.2, "HSEsol": 13.3}, "slopes_of_the_formation_energy": {"meV_per_%_of_biaxial_strain": {"(0 0 1)": {"HSE06": -152, "DD-r²SCAN": -155, "HSEsol": -146}}, "meV_per_%_of_strain_under_uniaxial_stress": {"[1 0 0]": {"HSE06": -36, "DD-r²SCAN": -32, "HSEsol": -31}, "[1 1 0], [0 1 0]": {"HSE06": -47, "DD-r²SCAN": -48, "HSEsol": -44}}}}, {"charge": -1, "net_spin_μB": 0, "structure_in_HSE06": {"point_group_within_0.1_Å": "3m", "in_words": "One K has 4 O at 2.42 to 2.46 Å and 12 Zn at 3.26 to 3.32 Å, and lies on a site of Zn, which in the perfect crystal has 4 neighbours at a mean 1.98 Å. The host's other largest moves are O by 0.53 Å, O by 0.43 Å, O by 0.42 Å and O by 0.42 Å.", "nearest_atoms_Å": ["K 0.00 0.00 0.00", "O -1.97 1.14 -0.83", "O 0.00 -2.27 -0.83", "O 1.97 1.14 -0.83", "O 0.00 0.00 2.46", "Zn -1.66 0.96 2.64", "Zn 0.00 -1.92 2.64", "Zn 1.66 0.96 2.64", "Zn -1.64 -2.88 -0.07", "Zn 1.67 2.86 -0.07", "Zn -1.67 2.86 -0.07", "Zn 1.64 -2.88 -0.07", "Zn -3.31 0.02 -0.07", "Zn 3.31 0.02 -0.07", "Zn 1.66 0.96 -2.71", "Zn -1.66 0.96 -2.71", "Zn 0.00 -1.92 -2.71"]}, "Bader_charges_and_volumes_in_HSE06": "K +0.79 e and 16.6 Å³", "elastic_dipole_eV": {"HSE06": [11.3, 11.3, 10.9, 0.0, 0.0, 0.0], "DD-r²SCAN": [11.7, 11.7, 11.3, 0.0, 0.0, 0.0], "r²SCAN": [10.8, 10.8, 10.3, 0.0, 0.0, 0.0], "HSEsol": [11.4, 11.4, 11.0, 0.0, 0.0, 0.0]}, "relaxation_volume_Å3": {"HSE06": 12.3, "DD-r²SCAN": 11.7, "r²SCAN": 11.3, "HSEsol": 11.5}, "relaxation_volume_with_the_Fermi_level_at_the_conduction_band_Å3": {"HSE06": 9.7, "DD-r²SCAN": 9.2, "r²SCAN": 9.7, "HSEsol": 9.1}, "slopes_of_the_formation_energy": {"meV_per_%_of_biaxial_strain": {"(0 0 1)": {"HSE06": -120, "DD-r²SCAN": -119, "r²SCAN": -111, "HSEsol": -117}}, "meV_per_%_of_strain_under_uniaxial_stress": {"[1 0 0], [1 1 0], [0 1 0]": {"HSE06": -34, "DD-r²SCAN": -33, "r²SCAN": -29, "HSEsol": -32}}}}], "levels": [{"transition": "(0/-1)", "above_the_valence_band_eV": {"HSE06": 0.39, "DD-r²SCAN": 0.86, "HSEsol": 0.28}, "growth_of_its_distance_from_the_valence_band_meV_per_GPa": {"HSE06": -14, "DD-r²SCAN": -15, "HSEsol": -11}, "growth_of_its_distance_from_the_conduction_band_meV_per_GPa": {"HSE06": 30, "DD-r²SCAN": 31, "HSEsol": 26}}], "agreement_of_the_methods": "Each of the defect's volumes and slopes has 3 to 4 methods. Of the 10 that aren't close to zero, they agree on every sign, and their range is a median 9% of the largest size. They agree on the order of the charges' volumes.", "series_in_HSE06": {"hydrostatic_pressure": {"volume_change_%": [-1.5, 0.0, 1.5], "pressure_GPa": [2.25, 0.0, -2.1], "band_gap_eV": [2.559, 2.524, 2.489], "charge_0": {"change_in_formation_energy_meV": [198, 0, -197], "mean_distance_from_K_to_its_4_nearest_O_Å": [2.397, 2.411, 2.426]}, "charge_-1": {"change_in_formation_energy_meV": [167, 0, -166], "mean_distance_from_K_to_its_4_nearest_O_Å": [2.418, 2.431, 2.443]}, "(0/-1)_above_the_valence_band_eV": [0.363, 0.394, 0.426]}, "biaxial_strain_on_(0 0 1)": {"strain_%": [-2.0, -1.0, 0.0, 1.0, 2.0], "stress_GPa": [-4.88, -2.39, 0.0, 2.27, 4.43], "volume_change_per_unit_strain": 1.04, "band_gap_eV": [2.508, 2.519, 2.524, 2.523, 2.516], "rise_of_the_valence_top_beyond_its_mean_slope_meV": [2, 1, 0, 1, 3], "charge_0": {"change_in_formation_energy_meV": [277, 146, 0, -158, -324], "mean_distance_from_K_to_its_4_nearest_O_Å": [2.392, 2.401, 2.411, 2.423, 2.438]}, "charge_-1": {"change_in_formation_energy_meV": [215, 115, 0, -126, -261], "mean_distance_from_K_to_its_4_nearest_O_Å": [2.413, 2.42, 2.431, 2.441, 2.453]}, "(0/-1)_above_the_valence_band_eV": [0.333, 0.363, 0.394, 0.426, 0.458]}, "uniaxial_stress_along_[1 0 0]_unless_another_is_named": {"strain_%": [-1.0, 0.0, 1.0], "stress_GPa": [-1.33, 0.0, 1.3], "volume_change_per_unit_strain": 0.29, "band_gap_eV": [2.506, 2.524, 2.507], "rise_of_the_valence_top_beyond_its_mean_slope_meV": [17, 0, 16], "charge_0": {"direction": ["[1 0 0]", null, "[1 1 0]"], "change_in_formation_energy_meV": [33, 0, -50], "mean_distance_from_K_to_its_4_nearest_O_Å": [2.409, 2.411, 2.415]}, "charge_-1": {"change_in_formation_energy_meV": [15, 0, -52], "mean_distance_from_K_to_its_4_nearest_O_Å": [2.428, 2.431, 2.433]}, "(0/-1)_above_the_valence_band_eV": [0.376, 0.394, 0.392]}}, "run_times": ["HSE06 relaxation and search for lower states of the perfect supercell, in the DFT code (300 atoms): 42 s on one H200.", "HSE06 relaxation and search for lower states, in the DFT code, 2 runs (300 atoms): 50 to 65 s each on one H100.", "HSE06 relaxations and searches for lower states under strain of the perfect supercell, in the DFT code, 4 runs (300 atoms): 83 to 149 s each on one H200.", "HSE06 relaxations and searches for lower states under strain, in the DFT code, 2 runs (300 atoms): 345 to 465 s each on one H100.", "DD-r²SCAN relaxation and search for lower states of the perfect supercell, in the DFT code (300 atoms): 66 s on one H200.", "DD-r²SCAN relaxation and search for lower states, in the DFT code, 2 runs (300 atoms): 87 to 91 s each on one H100.", "r²SCAN relaxation and search for lower states of the perfect supercell, in the DFT code (300 atoms): 86 s on 32 vCPUs (AMD EPYC).", "r²SCAN relaxation and search for lower states, in the DFT code, 2 runs (300 atoms): 222 to 433 s each on 32 vCPUs (Intel Xeon).", "HSEsol relaxation and search for lower states of the perfect supercell, in the DFT code (300 atoms): 69 s on one H100.", "HSEsol relaxation and search for lower states, in the DFT code, 2 runs (300 atoms): 64 to 84 s each on one H100."]}